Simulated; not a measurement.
{"title": "The binding of Mn–O pairs in CuAl₂", "host": {"structure": "the θ phase", "space_group": "I4/mcm (140)", "sites_in_the_supercell": 96, "its_shortest_side_Å": 12.0}, "method": "Plane-wave PAW DFT in VASP 6.6.1, at 0 K and with no zero-point energy, in one periodic supercell of the ideal crystal. The learned potential PET-MAD proposed starts, and r²SCAN relaxed them. PBEsol and RPBE are single points on those structures, scaled to each one's own volume, and might themselves prefer others. All three share r²SCAN's corrections for a denser k-mesh and for elastic images. Relaxations were at a fixed lattice, at 420 eV on a 2×2×2 shifted mesh. The pairs' began shaken, and any symmetry that they nearly ended with was then made exact. The guests' values are from final single points at 500 eV, on a 4×4×4 shifted mesh, with Gaussian smearing of 0.2 eV extrapolated to none. The denser mesh is 6×6×6 shifted, with r²SCAN's density held, so VASP warns of its stress and forces, which aren't used. The ratios of the host's axes are r²SCAN's in our DFT code, another code. The potential relaxed 33 placings of the pair, and r²SCAN 3 of those: the nearest few, and the potential's lowest. So a lower form, or a bound one further apart, can have been missed. Sites are compared without the correction for images, in the limit where the host is rich in Al, and another composition can favour another site. Alone, Mn was relaxed with spin. The pairs were relaxed with spin, from one set of starting moments. A run with spin began with a few cycles of PBEsol+U, which aren't meant to converge, so that its moments started full. No value has a U.", "definitions": "A binding energy is the total energy of the two lone guests' cells, less that of the pair's cell and the perfect one, so it's positive where they attract. It's corrected for each cell's elastic energy with its periodic images, by point dipoles in an anisotropic continuum, from r²SCAN's stresses and stiffness in all three methods. Each guest is on the site that r²SCAN found lowest for it alone, of those listed as tried, and may shift in a pair. Only the lowest place of each sort is given, and another, such as a second kind of void, can lie within 0.03 eV. The host lacks only the atoms that the guests replace. No further vacancy, antisite or third guest takes part, and nothing precipitates, though any of those may lie far lower. Spins are collinear, with no spin–orbit coupling. A relaxation volume is that by which the free crystal would swell, and a moment is that in the atom's own sphere. A guest's neighbours are the host's atoms up to 0.35 Å beyond its nearest. A lone guest's offset of under 0.1 Å from its site may only be left from a shaken start.", "lab_check": "Pairs in compounds haven't been checked against measurements.", "known_errors": "The cell's size is probably the largest error. Going from 108 to 256 atoms moved r²SCAN's binding energy of the closest pair by 0.004 eV (2%) for Al–Al in Cu and 0.005 (10%) for Cu–Cu in Al, but by 0.08 (48%) for Ti–O in Al, whose greatest fell by 0.06 (60%). So one of under about 0.1 eV may be the cell's, even where the methods agree. Relaxing at the coarser settings can leave 0.02 eV, which is 20% of a weak binding of 0.1 eV. In five cases, denser meshes moved r²SCAN's by up to 0.024 eV (at most 14% of a case's largest), and the other two methods', with the shared correction, by up to 0.04 (at most 42%). In two, a higher cutoff with harder datasets moved them by up to 0.008 eV (5%). Those tests moved a lone guest's relaxation volume by up to 1.3 Å³ (20%). A harder search with the same potential, from another seed, found no lower pair in 6 of 6 cases. All these tests were in Al or Cu, but for one of the self-consistent mesh in Mo. Halving the smearing moves a binding energy by 0.005 eV on average (5% of a weak one), and by up to 0.025. No second code has repeated these values.", "host's_volume_per_atom_Å³": {"r²SCAN": 14.35, "PBEsol": 14.46, "RPBE": 15.27}, "lone_guests_in_r²SCAN": {"Mn": {"site": "in place of Cu", "other_sites_tried_eV_above_it": {"in place of Al": 0.2}, "neighbours_Å": "2 Cu at 2.42, 8 Al at 2.56", "off_its_site_Å": 0.0, "Bader_charge": -1.84, "moment_μB": 2.79, "relaxation_volume_Å³": 2.9, "principal_elastic_dipoles_eV": [1.9, 1.9, 2.3]}, "O": {"site": "between the sites", "other_sites_tried_eV_above_it": {"off-centre in a vacancy of Al": 1.06, "between the sites, 2.9 Å from a vacancy of Cu": 0.55}, "neighbours_Å": "4 Al at 1.92", "Bader_charge": -1.82, "relaxation_volume_Å³": 5.4, "principal_elastic_dipoles_eV": [0.9, 5.5, 5.5]}}, "pairs": [{"distance_Å": 3.12, "binding_energy_eV": {"r²SCAN": -0.063, "PBEsol": -0.074, "RPBE": -0.053}, "of_which_the_corrections_eV": {"for_images": 0.008, "to_the_densest_mesh": 0.021}, "r²SCAN": {"shared_neighbours": 2, "change_in_relaxation_volume_Å³": 0.4, "host's_largest_move_Å": 0.23, "Mn": {"neighbours_Å": "2 Cu at 2.41, 2 Al at 2.53, 4 Al at 2.55, 2 Al at 2.62", "off_its_site_Å": 0.09, "Bader_charge": -1.8, "moment_μB": 2.81}, "O": {"neighbours_Å": "2 Al at 1.91, 2 Al at 1.93", "Bader_charge": -1.82, "moment_μB": 0.0}}}, {"distance_Å": 3.84, "binding_energy_eV": {"r²SCAN": 0.076, "PBEsol": 0.105, "RPBE": 0.083}, "of_which_the_corrections_eV": {"for_images": 0.004, "to_the_densest_mesh": 0.021}, "r²SCAN": {"shared_neighbours": 1, "change_in_relaxation_volume_Å³": -0.4, "host's_largest_move_Å": 0.23, "Mn": {"neighbours_Å": "1 Cu at 2.41, 1 Cu at 2.42, 1 Al at 2.52, 1 Al at 2.55, 3 Al at 2.56, 3 Al at 2.57", "off_its_site_Å": 0.02, "Bader_charge": -1.87, "moment_μB": 2.73}, "O": {"neighbours_Å": "2 Al at 1.91, 2 Al at 1.92", "Bader_charge": -1.83, "moment_μB": -0.01}}}, {"distance_Å": 5.69, "binding_energy_eV": {"r²SCAN": -0.022, "PBEsol": -0.014, "RPBE": -0.014}, "of_which_the_corrections_eV": {"for_images": 0.001, "to_the_densest_mesh": 0.018}, "r²SCAN": {"shared_neighbours": 0, "change_in_relaxation_volume_Å³": 0.2, "host's_largest_move_Å": 0.23, "Mn": {"neighbours_Å": "1 Cu at 2.41, 1 Cu at 2.43, 4 Al at 2.55, 4 Al at 2.56", "off_its_site_Å": 0.03, "Bader_charge": -1.89, "moment_μB": 2.79}, "O": {"neighbours_Å": "1 Al at 1.91, 3 Al at 1.92", "Bader_charge": -1.83, "moment_μB": 0.0}}}], "greatest_binding_energy_of_these_eV": {"r²SCAN": 0.076, "PBEsol": 0.105, "RPBE": 0.083}, "the_methods'_agreement": {"the_closest_form": "repels in r²SCAN, PBEsol and RPBE", "each_method's_lowest_form": "attracts in r²SCAN, PBEsol and RPBE", "methods_that_prefer_another_form_than_r²SCAN's_by_over_0.02_eV": "none"}, "pairing_constant": {"about": "The number of pairs over the product of the lone guests' numbers, all three counted per host atom, in a dilute solution at equilibrium. It's summed over the listed forms that bind, each by its number of orientations, and has no vibrational or magnetic entropy, so it's good only to an order of magnitude at best. It's less sure where a lone guest rattles on its site, as F does in Cu, whose 24 orientations could as well count as one. The guests may not move fast enough to reach it.", "log10_at_100_°C": {"r²SCAN": 2.4, "PBEsol": 2.8, "RPBE": 2.5}, "log10_at_400_°C": {"r²SCAN": 1.9, "PBEsol": 2.2, "RPBE": 2.0}}, "atoms_near_r²SCAN's_lowest_pair_Å": "Mn 0.00 0.00 0.00; O 2.99 0.00 2.41; Al 4.08 -1.10 3.54; Al 1.89 1.09 3.53; Al 4.08 1.10 1.27; Al 1.90 -1.08 1.24; Cu -0.08 0.00 2.41; Cu -0.01 -0.01 -2.42; Al 2.03 0.96 -1.20; Al -0.98 2.04 -1.20; Al 0.87 2.12 1.14; Al -0.99 -2.05 1.18; Al -2.06 -0.95 -1.20; Al -2.07 0.97 1.16; Al 0.92 -2.07 -1.22; Cu 6.06 0.00 2.39; Cu 2.97 -3.07 2.39; Cu 2.98 3.07 2.39; Al 5.11 -2.13 1.16; Al 5.12 2.13 3.64; Al 0.86 -2.13 3.65", "doubts": ["Some of these results are doubtful; see the notes after them."], "notes_on_the_results": {"doubts": ["The methods' moments differ by over 1 μB in the lone Mn, the pair at 3.12 Å, the pair at 3.84 Å and the pair at 5.69 Å. r²SCAN tends to overstate moments in metals, but any of them may also have missed its lowest state."]}, "run_times": ["a reference's energy against its size, by r²SCAN in VASP, 3 runs (4 to 6 atoms): 88 to 1,612 s each on 32 vCPUs (AMD EPYC).", "a reference's energy against its size, by PBEsol in VASP (6 atoms): 805 s on 32 vCPUs (AMD EPYC).", "a reference's energy against its size, by RPBE in VASP (6 atoms): 822 s on 32 vCPUs (AMD EPYC).", "a relaxation by r²SCAN at the quick settings, in VASP, 14 runs (96 to 97 atoms): 474 to 8,169 s each on 32 vCPUs (AMD EPYC, Intel Xeon).", "the strained host, for its stiffness, by r²SCAN in VASP, 6 runs (6 atoms): 891 to 1,284 s each on 32 vCPUs (AMD EPYC).", "tests of the perfect cell for a distortion and a moment, by r²SCAN in VASP (96 atoms): 3,405 s on 32 vCPUs (Intel Xeon).", "a single point by r²SCAN at the final settings, and on a denser mesh with its density held, in VASP, 10 runs (96 to 97 atoms): 1,790 to 22,349 s each on 32 vCPUs (AMD EPYC, Intel Xeon).", "a search with the learned potential PET-MAD, 9 runs: 45 to 186 s each on 8 vCPUs (AMD EPYC, Intel Xeon).", "a single point by PBEsol at the final settings, in VASP, 6 runs (96 to 97 atoms): 481 to 8,440 s each on 32 vCPUs (AMD EPYC, Intel Xeon).", "a single point by RPBE at the final settings, in VASP, 6 runs (96 to 97 atoms): 646 to 9,645 s each on 32 vCPUs (AMD EPYC, Intel Xeon)."]}